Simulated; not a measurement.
{"formula": "GdY3S6", "space_group": "P2_1/m", "property": "orbital make-up of the electronic states", "method": {"name": "r²SCAN, with Löwdin's projections of the states", "program": "our DFT code", "known_error": "In our tests on 61 crystals, our DFT code and VASP agreed within 0.05 eV on a centre and 1 point on a share nine times in ten, but another choice of orbitals often changes a share by 10 to 60% of itself, and typically moves a centre by 0.1 eV, or by 0.3 for an early metal's d and 0.7 for a metal's p."}, "notes": ["Our DFT code projects the states on free atoms' orbitals, made orthogonal by Löwdin's method, and our own script averages over energy, so counts and shares are approximate.", "A shell's centre is the mean energy of the middle 80% of its filled states, over all its element's atoms, and its marks are the means around their 10% and 90% points. Its count includes its share of the bonds, so a formally empty shell has one too.", "r²SCAN puts Gd's filled 4f states about 3 eV too high, and its empty ones too low.", "The shares of the highest filled and the lowest empty state are means over any states that are degenerate with them. Those within 0.3 eV can differ, since a flatter band nearby can outweigh that state.", "The rest of the states lies in shells that aren't named, such as most elements' outer s, or in no orbital, as between the atoms. Most metals' empty p shells aren't projected on, so their neighbours' counts and shares take in part of that weight.", "The d shells of Gd and Y are wide enough to take in part of the neighbours' states, so their weight in the filled states can be too high.", "These states are calculated without spin–orbit coupling, which would split Gd 4f.", "The remaining notes are on the crystal's structure and ground state.", "The gap in r²SCAN is typically 20 to 30% too narrow, by our tests.", "r²SCAN can choose the wrong magnetic order, or give one to a crystal that really has none."], "caution": "The crystal's structure or ground state is in some doubt; see the notes after the results.", "values": {"filled_shells": {"Gd 5d": {"electrons_per_atom": 1.7, "centre_eV": null, "lower_mark_eV": null, "upper_mark_eV": -1.1}, "Gd 4f": {"electrons_per_atom": 7.1, "centre_eV": -4.78, "lower_mark_eV": -4.8, "upper_mark_eV": -4.7}, "Y 4d": {"electrons_per_atom": 1.7, "centre_eV": null, "lower_mark_eV": null, "upper_mark_eV": -1.2}, "S 3p": {"electrons_per_atom": 4.8, "centre_eV": -2.17, "lower_mark_eV": -3.6, "upper_mark_eV": -0.9}}, "shares_within_0.3_eV_of_the_valence_band_top_percent": {"S 3p": 92, "Y 4d": 3, "Gd 5d": 1, "Gd 4f": 1, "the rest": 3}, "shares_within_0.3_eV_of_the_conduction_band_bottom_percent": {"Y 4d": 43, "Gd 5d": 39, "S 3p": 11, "Gd 4f": 1, "the rest": 6}, "shares_of_the_highest_filled_state_percent": {"S 3p": 96, "the rest": 3}, "shares_of_the_lowest_empty_state_percent": {"Y 4d": 42, "Gd 5d": 39, "S 3p": 14, "the rest": 6}, "other_spins_edge_below_the_valence_band_top_eV": 0.0, "other_spins_edge_above_the_conduction_band_bottom_eV": 0.18, "top_and_bottom_have_opposite_spins": false}, "structure": {"cell": {"a": 11.037, "b": 3.96, "c": 11.304, "beta": 108.68}, "sites": [["Gd", "2e", 0.0455, 0.25, 0.1911], ["Y", "2e", 0.1611, 0.25, 0.5845], ["Y", "2e", 0.4348, 0.25, 0.3317], ["Y", "2e", 0.682, 0.25, 0.0031], ["S", "2e", 0.112, 0.25, 0.9622], ["S", "2e", 0.3975, 0.25, 0.5623], ["S", "2e", 0.4771, 0.25, 0.1124], ["S", "2e", 0.7428, 0.25, 0.7756], ["S", "2e", 0.8081, 0.25, 0.2509], ["S", "2e", 0.9183, 0.25, 0.5972]], "relaxed_in": "r²SCAN", "starting_structure": "a guess, made by putting other elements into another crystal's structure, and relaxing or resizing it with learned potentials"}, "ground_state": {"method": "r²SCAN", "program": "our DFT code", "energy_above_hull_meV_per_atom": 3, "magnetic_order": "ferromagnetic", "kind_of_order_is_decided_in_this_method": false}, "notes_on_the_results": {"notes": ["Part of Gd 5d lies far down, among the s bands, which pull its lower mark down to −11.7 eV, and can pull its centre too, which comes out at −3.47 eV, so neither is given as a value.", "Part of Y 4d lies far down, among the s bands, which pull its lower mark down to −11.8 eV, and can pull its centre too, which comes out at −3.50 eV, so neither is given as a value.", "Energies are from the valence-band top, and states are counted down to −12 eV, or −17 for Gd 5d, Y 4d and S 3p. A shell may have gaps between its marks, so its centre is a mean and needn't be a level. Weight in a distant band can pull a mark far out, and the centre too.", "The remaining notes are on the crystal's structure and ground state.", "The magnetic order is undecided, since the lowest states are too close to rank with confidence."]}, "run_times": {"this_property": ["Our DFT code, r²SCAN single point with density of states (20 atoms, 63 k-points, 504-point k-mesh for the density of states, spin-polarised): 3.6 min on 16 vCPUs (Intel Xeon)."]}}